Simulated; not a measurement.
{"property": "energy of slip along a plane", "host": "BN", "host_structure": "zinc-blende", "slip": "slip by 1/2[1 -1 0] on (1 1 1), in the shuffle set", "condition": "10×10²⁰ free holes per cm³", "series": ["The slip by 1/2[1 -1 0] on (1 1 1), in the shuffle set in zinc-blende BN, by free carriers"], "definition": "It's the generalised stacking-fault energy: the excess over the perfect crystal, for each unit of area, as the crystal above a plane slips on that below. Its highest value is the unstable fault energy, and isn't a dislocation's Peierls barrier. On the straight path the atoms and the cell relax only along the normal. Its second half mirrors its first. On the free path they also relax sideways, at right angles to the vector. No atom relaxes along the vector, and the plane keeps its smallest cell, so a lower route may exist. The carriers have a uniform background of opposite charge in place of dopants, in the neutral crystal's lattice. The smearing weakens their binding, and a deep level can draw only on the carriers of this short cell.", "method": "r²SCAN, with plane waves and PAW, in a leaning periodic cell of 22 atoms with no vacuum, and one slip plane in its 23 Å. The learned potential PET-MAD mapped 99 shifts, up to 0.9 Å to either side of the straight path, in the unstrained neutral crystal. Its lowest route gave the free path's starts. The plane waves faded out smoothly about a cutoff of 510 eV, with Gaussian smearing of 0.1 eV, and energies are taken to zero width. It was relaxed on 14×14×1 k-points, and its energy is on 32×32×2. The DFT code's search for lower electronic states ran on each final structure, and included magnetic ones. HSE06, PBEsol and LDA repeated the highest points as single points on r²SCAN's structures, at 480, 480 and 480 eV. The structures were scaled by 0.999 for PBEsol and 0.992 for LDA, which brings the pure host to that functional's own volume. HSE06 took the coarser mesh, and its energies add r²SCAN's change from that to the finer one. There is no spin–orbit coupling, and no vibration or temperature. Neighbours are listed out to 1.91 Å, or to 1.22 times the nearest one's distance if that is more.", "known_errors": "The energy of slip hasn't been checked against measurements. Cells half as long again moved six curves' tops by 0.3% on average. A search on a wider grid, with about four times the points, found no lower unbroken path for any of 20 curves drawn at random. The effect of strain or of carriers hasn't been checked against measurements.", "geometry_r2SCAN": {"vector_in_the_printed_cells_ang": [1.276, -2.21, 0.0], "its_length_ang": 2.552, "gap_between_the_atomic_planes_ang": 1.563}, "straight_path": {"highest_energy_mJ_per_m2": {"r2SCAN": 7234, "HSE06": 7486, "PBEsol": 6885, "LDA": 7133}, "agreement": "The methods agree on the sign. They span 601, or 8% of their mean size.", "its_share_of_the_vector": 0.5, "steepest_slope_r2SCAN_GPa": 92.95, "curve_r2SCAN": {"share_of_the_vector": [0.1, 0.2, 0.3, 0.4, 0.5], "energy_mJ_per_m2": [590, 2271, 4583, 6514, 7234], "restoring_stress_GPa": [45.83, 83.42, 90.35, 55.06, 0.0], "expansion_along_the_normal_ang": [0.01, 0.04, 0.13, 0.26, 0.32], "shortest_distance_across_the_plane_ang": ["B–N 1.59", "B–N 1.67", "B–N 1.85", "B–N 2.09", "B–N 2.28"]}, "at_the_highest_point_r2SCAN": {"on_the_coarser_mesh_mJ_per_m2": 7243, "nearest_inequivalent_atoms": [{"element": "B", "height_ang": -3.03, "neighbours_ang": "3 N at 1.554, 1 N at 1.615", "bader_charge_e": 2.25}, {"element": "N", "height_ang": -1.42, "neighbours_ang": "3 B at 1.548, 1 B at 1.615", "bader_charge_e": -2.32}, {"element": "B", "height_ang": -0.94, "neighbours_ang": "3 N at 1.548", "bader_charge_e": 2.16}, {"element": "N", "height_ang": 0.94, "neighbours_ang": "3 B at 1.548", "bader_charge_e": -2.08}, {"element": "B", "height_ang": 1.42, "neighbours_ang": "3 N at 1.548, 1 N at 1.606", "bader_charge_e": 2.26}, {"element": "N", "height_ang": 3.02, "neighbours_ang": "3 B at 1.557, 1 B at 1.606", "bader_charge_e": -2.22}], "cell_ang": [[2.552, 0.0, 0.0], [1.276, 2.21, 0.0], [0.638, 0.368, 23.242]], "atoms_ang": ["N 3.829 2.210 0.611", "B 1.276 0.737 1.120", "N 1.276 0.737 2.700", "B 2.552 1.474 3.205", "N 2.552 1.474 4.791", "B 3.829 2.210 5.292", "N 3.829 2.210 6.885", "B 1.276 0.737 7.379", "N 1.276 0.737 8.994", "B 2.552 1.474 9.468", "N 0.638 0.368 11.355", "B 1.914 1.105 11.827", "N 1.914 1.105 13.433", "B 3.191 1.842 13.937", "N 3.191 1.842 15.514", "B 0.638 0.368 16.027", "N 0.638 0.368 17.597", "B 1.914 1.105 18.112", "N 1.914 1.105 19.681", "B 3.191 1.842 20.196", "N 3.191 1.842 21.766", "B 0.638 0.368 22.279"]}}, "free_path": {"highest_energy_mJ_per_m2": {"r2SCAN": 6766, "HSE06": 6993, "PBEsol": 6402, "LDA": 6627}, "agreement": "The methods agree on the sign. They span 591, or 9% of their mean size.", "its_share_of_the_vector": 0.5, "curve_r2SCAN": {"share_of_the_vector": [0.1, 0.2, 0.3, 0.4, 0.5, 0.6, 0.7, 0.8, 0.9], "energy_mJ_per_m2": [588, 2237, 4450, 6200, 6766, 6200, 4450, 2237, 588], "restoring_stress_GPa": [45.42, 80.98, 85.04, 46.32, 0.0, -46.32, -85.04, -80.98, -45.42], "expansion_along_the_normal_ang": [0.01, 0.04, 0.11, 0.22, 0.27, 0.22, 0.11, 0.04, 0.01], "move_to_the_side_ang": [-0.02, -0.07, -0.16, -0.29, -0.39, -0.29, -0.16, -0.07, -0.02], "shortest_distance_across_the_plane_ang": ["B–N 1.59", "B–N 1.67", "B–N 1.84", "B–N 2.07", "B–N 2.27", "B–N 2.07", "B–N 1.84", "B–N 1.67", "B–N 1.59"]}, "at_the_highest_point_r2SCAN": {"on_the_coarser_mesh_mJ_per_m2": 6775, "nearest_inequivalent_atoms": [{"element": "B", "height_ang": -3.0, "neighbours_ang": "3 N at 1.554, 1 N at 1.612", "bader_charge_e": 2.25}, {"element": "N", "height_ang": -1.39, "neighbours_ang": "1 B at 1.521, 2 B at 1.558, 1 B at 1.612", "bader_charge_e": -2.33}, {"element": "B", "height_ang": -0.92, "neighbours_ang": "1 N at 1.521, 2 N at 1.558", "bader_charge_e": 2.18}, {"element": "N", "height_ang": 0.92, "neighbours_ang": "1 B at 1.536, 2 B at 1.559", "bader_charge_e": -2.08}, {"element": "B", "height_ang": 1.41, "neighbours_ang": "1 N at 1.536, 2 N at 1.559, 1 N at 1.599", "bader_charge_e": 2.26}, {"element": "N", "height_ang": 3.01, "neighbours_ang": "3 B at 1.558, 1 B at 1.599", "bader_charge_e": -2.22}], "cell_ang": [[2.552, 0.0, 0.0], [1.276, 2.21, 0.0], [0.299, 0.173, 23.193]], "atoms_ang": ["N 3.932 2.270 0.639", "B 1.379 0.796 1.149", "N 1.379 0.796 2.728", "B 2.655 1.533 3.233", "N 2.655 1.533 4.819", "B 3.931 2.270 5.320", "N 3.932 2.270 6.912", "B 1.380 0.797 7.407", "N 1.362 0.786 9.019", "B 2.615 1.510 9.485", "N 0.406 0.235 11.329", "B 1.669 0.963 11.813", "N 1.678 0.969 13.412", "B 2.953 1.705 13.919", "N 2.955 1.706 15.494", "B 0.402 0.232 16.008", "N 0.402 0.232 17.576", "B 1.678 0.969 18.093", "N 1.678 0.969 19.660", "B 2.954 1.706 20.176", "N 2.954 1.705 21.745", "B 0.402 0.232 22.259"]}}, "perfect_crystal_r2SCAN": {"space_group": "F-43m (216)", "unstrained_cell_to_which_the_indices_refer": {"a_ang": 3.61, "b_ang": 3.61, "c_ang": 3.61, "alpha": 90.0, "beta": 90.0, "gamma": 90.0}, "bulk_modulus_at_fixed_shape_and_sites_GPa": 391, "unstrained_gap_eV": 5.0, "atoms": [{"element": "N", "neighbours_ang": "4 B at 1.563", "bader_charge_e": -2.25}, {"element": "B", "neighbours_ang": "4 N at 1.563", "bader_charge_e": 2.26}]}, "run_times": ["r²SCAN relaxation of the perfect crystal, in the DFT code (2 atoms): 6 s on 8 vCPUs (AMD EPYC).", "a search of paths of slip on the learned potential PET-MAD (12 atoms): 26 s on 16 vCPUs (AMD EPYC).", "r²SCAN single points of the perfect crystal, in the DFT code (22 atoms): 168 s on 8 vCPUs (Intel Xeon).", "r²SCAN relaxations and single points along a slip, in the DFT code, 3 runs (22 atoms): 126 to 2,939 s each on 16 vCPUs (AMD EPYC, Intel Xeon).", "HSE06 single points on r²SCAN's structures, in the DFT code (22 atoms): 587 s on 16 vCPUs (Intel Xeon).", "PBEsol search for the perfect crystal's volume, in the DFT code (2 atoms): 4 s on 8 vCPUs (AMD EPYC).", "PBEsol single points on r²SCAN's structures, in the DFT code (22 atoms): 121 s on 16 vCPUs (AMD EPYC).", "LDA search for the perfect crystal's volume, in the DFT code (2 atoms): 3 s on 8 vCPUs (AMD EPYC).", "LDA single points on r²SCAN's structures, in the DFT code (22 atoms): 261 s on 16 vCPUs (Intel Xeon)."]}